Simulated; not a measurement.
{"material": "Pnnm FeAs₂(001) on R-3 CaSnF₆(01-12)", "family": "junctions of semiconductors and insulators", "design": {"substrate": "CaSnF6", "film": "FeAs2", "fit": 1}, "method": "One abrupt interface between two stoichiometric slabs in vacuum, at 0 K, with the film strained to the substrate. Indices are on the axes of each space group's standard setting. Each crystal was relaxed beforehand in r²SCAN+rVV10 in VASP. The learned potential PET-MAD ranked its faces and endings, and with D3 chose the arrangement, and but for magnetic metals and some other magnets set the film's thinning and inner displacements and each slab's far face, which DFT holds as they are. r²SCAN+rVV10 in our DFT code (PAW, 480 eV, dipole correction) relaxed up to 6 Å on each side of the interface, and the same atoms of each slab alone, for up to three pairs of endings. The values are those of the pair with the highest work of separation less the cost of its two cuts, which is the potential's less what the bare slabs gain in DFT. Band edges are those of the unstrained bulk crystals in HSE06, plus any spin–orbit shift from r²SCAN in VASP, lined up by the atoms' potentials in each slab's middle, and followed to the interface along any field there.", "check_against_measurements": {"summary": "The valence offsets were compared with published measurements on 103 pairs, whatever face was measured, and the conduction offsets on 40, many of them derived from measured gaps. They were 0.91 and 0.93 eV off (root mean square). Half of the valence offsets were within 0.38 eV, but 19 missed by over 1 eV, and the worst by 3.9 eV. Sorted afterwards, those with a face that is said to be made neutral by a partly filled plane, or with a warning of a field, did no better than predicting no change, and those with a gap of over 6 eV were about 1.2 eV off. The work and the dipole are unchecked. About a fifth of the library was added after this comparison: most of its magnets, ordered alloys and semimetals, every crystal of over 24 atoms, and those with Pr, Nd or a noble gas.", "properties": {"valence offset": {"bar": "missed, with a mean error in a change of 0.92 eV, against a bar of 0.35 and 1.76 for predicting no change", "least_change_taken_as_resolved": "0.95 eV"}, "conduction offset": {"bar": "missed, with a mean error in a change of 0.70 eV, against a bar of 0.35 and 1.42 for predicting no change", "least_change_taken_as_resolved": "0.95 eV"}}}, "known_limit": "Our DFT code often warns that a k-mesh, which is shifted off Γ, lacks the crystal's symmetry. For 107 bulk crystals with that warning, the HSE06 gaps were within 0.1 eV of VASP's. Its effect on the slabs is untested.", "warnings": ["FeAs₂ is taken to have no magnetic order, and so has no spin here, whether or not r²SCAN would give it a moment.", "Nothing tests how far the two crystals would react in time, or whether this interface could be grown. Other faces, endings or oxygen contents can give very different values."], "caution": "Some of these results are doubtful; see the notes after them.", "substrate": {"formula": "CaSnF6", "space_group": "R-3", "lattice_lengths_A": [5.176, 5.176, 15.222], "face": "(01-12)", "cells_in_the_ending": 1, "outer_planes_before_relaxing": "F, F₂ at 1.2 Å, CaSn at 1.8 Å, F₂ at 2.4 Å (the cut goes through a plane of F₂, and leaves it partly filled, with F)", "on_the_relaxed_bare_face": "each element's outermost atom lies at a depth of 0.0 Å for F, 1.7 Å for Sn and 1.8 Å for Ca", "hse06_gap_eV": 7.97, "r2scan_rvv10_gap_without_spin_orbit_coupling_eV": 6.47, "spin_orbit_coupling_included": true, "bare_ionisation_energy_eV": 11.69, "bare_electron_affinity_eV": 3.72}, "film": {"formula": "FeAs2", "space_group": "Pnnm", "lattice_lengths_A": [5.241, 5.952, 2.864], "face": "(001)", "cells_in_the_ending": 1, "outer_planes_before_relaxing": "FeAs₂, FeAs₂ at 1.4 Å, FeAs₂ at 2.9 Å", "on_the_relaxed_bare_face": "each element's outermost atom lies at a depth of 0.0 Å for As and 0.1 Å for Fe", "note": "The lattice lengths are the unstrained crystal's, and the bare levels the strained film's.", "hse06_gap_eV": 1.32, "r2scan_rvv10_gap_without_spin_orbit_coupling_eV": 0.52, "spin_orbit_coupling_included": true, "bare_ionisation_energy_eV": 5.25, "bare_electron_affinity_eV": 3.92}, "fit": "1 cell of FeAs₂(001) on 1 of CaSnF₆(01-12), with [100] along [2-1-10], in 30.5 Å² and 88 atoms; the film is strained by −1.1% and −1.2% in the plane and +0.6% along its normal", "values": {"valence_offset_eV": 6.23, "conduction_offset_eV": -0.42, "work_of_separation_J_per_m2": 0.62, "shortest_distance_across_A": 2.06, "interface_dipole_eV": -0.22, "alignment": "straddling (type I), with the lower conduction edge in FeAs₂ and the higher valence edge in FeAs₂"}, "standard_errors": {}, "definitions": {"valence_offset_eV": "The film's valence edge less the substrate's.", "conduction_offset_eV": "The film's conduction edge less the substrate's.", "work_of_separation_J_per_m2": "The energy to part the interface into two relaxed slabs, with the film still strained.", "shortest_distance_across_A": "The shortest distance between an atom of the substrate and one of the film.", "interface_dipole_eV": "How far joining raises the film's levels against the substrate's, from where a common vacuum level puts them."}, "search": ["the learned potential PET-MAD, with D3's dispersion, relaxed 32 placings, and has a work of separation of 0.81 J/m² for this one", "CaSnF₆ ends, before relaxing and in one cell of its face, in F, F₂ at 1.2 Å, CaSn at 1.8 Å, F₂ at 2.4 Å (the cut goes through a plane of F₂, and leaves it partly filled, with F)", "FeAs₂ ends, before relaxing and in one cell of its face, in FeAs₂, FeAs₂ at 1.4 Å, FeAs₂ at 2.9 Å"], "other_endings": [], "bonding": "shortest distance across 2.06 Å (Fe–F, the film's atom first); contacts within 1.17 times their covalent radii and 0.7 Å of both atoms' shortest: Fe–F 3.3 per nm² at 2.06 Å, As–Ca 3.3 per nm² at 3.27 Å", "structure": {"cell_A": [[5.176, 0.0, 0.0], [0.0, 5.889, 0.0], [0.0, 0.0, 56.0]], "symbols": "F F F Ca Sn F F F F F F Ca Sn F F F F F F Ca Sn F F F F F F Ca Sn F F F F F F Ca Sn F F F Fe As As Fe As As Fe As As Fe As As Fe As As Fe As As Fe As As Fe As As Fe As As Fe As As Fe As As Fe As As Fe As As Fe As As Fe As As Fe As As", "substrate_atoms": 40, "positions_from_the_learned_potential_A": [[3.51, 5.85, 6.98], [1.76, 3.86, 8.09], [1.03, 0.7, 8.16], [0.06, 2.58, 8.78], [2.65, 5.56, 8.66], [4.18, 4.45, 9.28], [3.44, 1.38, 9.32], [1.89, 5.27, 10.47], [0.81, 2.3, 10.83], [4.38, 0.3, 12.01], [3.59, 3.02, 12.02], [2.59, 4.95, 12.61], [0.0, 2.01, 12.61], [1.6, 1.0, 13.2], [0.8, 3.71, 13.2], [4.38, 1.7, 14.39], [3.38, 4.59, 14.68], [1.79, 2.58, 15.87], [0.99, 5.29, 15.88], [0.0, 1.34, 16.47], [2.59, 4.28, 16.47], [4.18, 3.27, 17.06], [3.39, 0.1, 17.06], [1.79, 3.98, 18.25], [0.79, 0.97, 18.55], [4.38, 4.85, 19.74], [3.58, 1.68, 19.74], [2.59, 3.61, 20.33], [0.0, 0.67, 20.33], [1.55, 5.52, 21.0], [0.83, 2.34, 21.0], [4.34, 0.38, 22.13], [3.4, 3.19, 22.45], [1.76, 1.18, 23.7], [0.99, 3.96, 23.59], [5.12, 5.86, 24.13], [2.55, 2.92, 24.19], [4.1, 1.88, 24.9], [3.38, 4.62, 24.8], [1.62, 2.82, 25.92], [2.88, 5.16, 48.89], [1.99, 3.09, 49.02], [3.79, 1.35, 49.02], [0.3, 2.22, 47.63], [4.55, 4.35, 47.65], [1.22, 0.09, 47.65], [2.88, 5.17, 46.14], [1.96, 3.03, 46.17], [3.81, 1.41, 46.17], [0.29, 2.22, 44.73], [4.55, 4.36, 44.74], [1.22, 0.09, 44.74], [2.89, 5.17, 43.3], [1.96, 3.03, 43.3], [3.81, 1.42, 43.3], [0.29, 2.22, 41.86], [4.55, 4.36, 41.86], [1.22, 0.09, 41.86], [2.89, 5.17, 40.42], [1.96, 3.03, 40.42], [3.81, 1.42, 40.42], [0.29, 2.22, 38.98], [4.55, 4.36, 38.98], [1.22, 0.09, 38.98], [2.89, 5.17, 37.54], [1.96, 3.03, 37.54], [3.81, 1.42, 37.54], [0.29, 2.22, 36.1], [4.55, 4.36, 36.09], [1.22, 0.09, 36.1], [2.89, 5.17, 34.66], [1.96, 3.03, 34.66], [3.81, 1.42, 34.65], [0.29, 2.22, 33.22], [4.55, 4.36, 33.21], [1.22, 0.09, 33.22], [2.89, 5.17, 31.78], [1.96, 3.03, 31.78], [3.81, 1.41, 31.77], [0.29, 2.22, 30.39], [4.56, 4.36, 30.36], [1.22, 0.1, 30.34], [2.88, 5.17, 28.89], [1.96, 3.03, 28.9], [3.84, 1.41, 28.81], [0.34, 2.25, 27.51], [4.57, 4.33, 27.57], [1.21, 0.1, 27.47]], "relaxed_positions_A": [[3.51, 5.85, 6.98], [1.76, 3.86, 8.09], [1.03, 0.7, 8.16], [0.06, 2.58, 8.78], [2.65, 5.56, 8.66], [4.18, 4.45, 9.28], [3.44, 1.38, 9.32], [1.89, 5.27, 10.47], [0.81, 2.3, 10.83], [4.38, 0.3, 12.01], [3.59, 3.02, 12.02], [2.59, 4.95, 12.61], [0.0, 2.01, 12.61], [1.6, 1.0, 13.2], [0.8, 3.71, 13.2], [4.38, 1.7, 14.39], [3.38, 4.59, 14.68], [1.79, 2.58, 15.87], [0.99, 5.29, 15.88], [0.0, 1.34, 16.47], [2.59, 4.28, 16.47], [4.18, 3.27, 17.06], [3.39, 0.1, 17.06], [1.79, 3.98, 18.25], [0.79, 0.97, 18.55], [4.38, 4.85, 19.74], [3.58, 1.68, 19.74], [2.59, 3.61, 20.33], [0.0, 0.67, 20.33], [1.6, 5.55, 20.89], [0.8, 2.37, 20.92], [4.42, 0.36, 22.13], [3.37, 3.17, 22.4], [1.7, 1.27, 23.58], [0.99, 4.04, 23.5], [5.16, 5.91, 24.24], [2.52, 2.97, 24.15], [4.05, 1.91, 24.86], [3.37, 4.66, 24.69], [1.5, 2.85, 25.83], [2.88, 5.16, 48.8], [1.98, 3.08, 48.93], [3.78, 1.34, 48.93], [0.29, 2.22, 47.53], [4.55, 4.35, 47.55], [1.21, 0.09, 47.55], [2.88, 5.16, 46.05], [1.96, 3.03, 46.08], [3.8, 1.4, 46.08], [0.29, 2.22, 44.64], [4.54, 4.36, 44.65], [1.22, 0.09, 44.65], [2.88, 5.17, 43.21], [1.95, 3.03, 43.21], [3.8, 1.41, 43.21], [0.29, 2.22, 41.77], [4.54, 4.36, 41.77], [1.22, 0.09, 41.77], [2.88, 5.17, 40.33], [1.95, 3.03, 40.33], [3.8, 1.41, 40.33], [0.29, 2.22, 38.89], [4.54, 4.36, 38.88], [1.22, 0.09, 38.89], [2.88, 5.17, 37.44], [1.95, 3.03, 37.45], [3.8, 1.41, 37.44], [0.29, 2.22, 36.01], [4.54, 4.36, 36.0], [1.22, 0.09, 36.01], [2.88, 5.17, 34.56], [1.95, 3.03, 34.57], [3.8, 1.41, 34.56], [0.29, 2.22, 33.12], [4.54, 4.36, 33.12], [1.22, 0.09, 33.13], [2.88, 5.17, 31.68], [1.95, 3.03, 31.69], [3.8, 1.41, 31.68], [0.29, 2.22, 30.25], [4.55, 4.36, 30.27], [1.22, 0.09, 30.24], [2.87, 5.17, 28.81], [1.97, 3.03, 28.82], [3.84, 1.41, 28.72], [0.33, 2.29, 27.43], [4.58, 4.38, 27.51], [1.21, 0.12, 27.27]], "largest_force_eV_per_A": 0.049}, "notes_on_the_results": {"warnings": ["CaSnF₆'s bare levels, and so the dipole, are those of its partly filled plane, and may be far from a real surface's. So may the line-up, where the crystals hardly bond.", "Alone, the slab of FeAs₂ has states deep in its gap, as a face that isn't fully reconstructed does. Its bare levels, the dipole and the work may therefore be far from a real surface's, and so may the line-up where the crystals hardly bond.", "The joined cell has next to no gap in r²SCAN, so the offsets depend on how the states there are filled."]}, "run_times": ["structure search with the learned potential PET-MAD and D3 (88 atoms): 167 s on 16 vCPUs (Intel Xeon).", "r²SCAN+rVV10 potentials and edges of a bulk crystal in our DFT code, 2 runs (6 to 8 atoms): 6 to 11 s each on 16 vCPUs (AMD EPYC).", "HSE06 band edges of a bulk crystal in our DFT code, 2 runs (6 to 8 atoms): 7 to 8 s each on 16 vCPUs (AMD EPYC).", "r²SCAN+rVV10 relaxation of a slab in our DFT code, 3 runs (40 to 88 atoms): 46 to 512 s each on 16 vCPUs (AMD EPYC).", "r²SCAN+rVV10 single point of a slab in our DFT code, 3 runs (40 to 88 atoms): 28 to 98 s each on 16 vCPUs (AMD EPYC)."]}